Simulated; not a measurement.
{"formula": "La2WC2", "space_group": "P4_2/mnm", "property": "Bader charges", "method": {"name": "r²SCAN, with Bader's analysis of the density", "program": "our DFT code", "known_error": "In our tests on over 100 crystals, our DFT code's and VASP's mean charges of an element differed by 0.01 e in the median, and by about 0.3 e at most, in perchlorates, where our DFT code's match a calculation with all the electrons."}, "notes": ["Sites are numbered by element in the order of the structure's list, and are given only where an element's atoms differ by 0.05 e or more.", "A Bader charge is not an oxidation state: in a salt it's usually smaller, and in an alloy it also counts how the atoms share the space.", "Our own script averages the atoms' charges, and gives any maximum of the density on a bond between two like atoms of a non-metal or metalloid to those atoms.", "Electrons between the atoms, as in an electride, count as an atom's unless the density has a maximum there.", "The values leave out spin–orbit coupling."], "structure": {"cell": {"a": 5.816, "c": 10.75}, "sites": [["La", "8j", 0.1916, 0.1916, 0.3434], ["W", "4f", 0.1774, 0.1774, 0], ["C", "4c", 0, 0.5, 0], ["C", "4e", 0, 0, 0.136]], "relaxed_in": "r²SCAN", "starting_structure": "a guess, made by putting other elements into another crystal's structure, and relaxing or resizing it with learned potentials"}, "values": {"mean_charges_e": {"La": 1.24, "W": 0.95, "C": -1.71}, "charges_of_unlike_sites_e": {"C1": -1.77, "C2": -1.66}, "mean_basin_volumes_Å3": {"La": 22.3, "W": 18.0, "C": 14.1}}, "ground_state": {"method": "r²SCAN", "program": "our DFT code", "energy_above_hull_meV_per_atom": 0, "magnetic_order": "none"}, "run_times": {"this_property": ["Our DFT code, r²SCAN single point with Bader charges (20 atoms, 294 k-points): 21 s on 16 vCPUs (AMD EPYC)."]}}